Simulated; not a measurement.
{"material": "amorphous Ge₁₈Si₁₀Se₅₁.₁S₂₀.₉", "family": "chalcogenide glasses", "design": {"Ge": 18, "As": 0, "Sb": 0, "Si": 10, "Ga": 0, "chalcogens": {"Se": 71, "S": 29}}, "nominal_atomic_percent": {"Ge": 18, "Si": 10, "Se": 51.12, "S": 20.88}, "method": "One small cell of this glass, which a learned potential quenched from the melt. r²SCAN-D3 in the DFT code relaxed the atoms without spin, in a cell whose volume the potential had set, and HSE06 was run on the result. A gap lies between a cell's highest filled and lowest empty levels at Γ. The gap without tail states leaves about four orbitals per hundred atoms out of each band. The formation energy is from the elements' crystals, with no correction. The quench is many orders of magnitude faster than any real melt's, and the glass has no hydrogen or pores, so a deposited film may be denser or lighter. This composition may crystallise or unmix when it is really melted. In tests r²SCAN-D3 lowered the potential's resting cells by 20 to 75 meV/atom, so the potential's structures are approximate.", "check_against_measurements": "None of these values has been checked against measurements.", "atoms_in_the_cell": {"Ge": 14, "S": 16, "Se": 40, "Si": 8}, "shows_crystalline_order": false, "formation_energy_ev_per_atom": -0.248, "r2scan_gap_ev": 1.215, "r2scan_gap_without_tail_states_ev": 2.049, "hse06_gap_ev": 1.895, "hse06_gap_without_tail_states_ev": 2.738, "relaxation": {"converged": true, "steps": 21, "energy_change_ev": -1.217, "largest_force_left_ev_per_angstrom": 0.052}, "structure_from_the_learned_potential": {"cubic_cell_side_angstrom": 13.64, "positions_angstrom": {"Ge": [[11.453, 9.579, 2.593], [1.984, 4.673, 3.605], [1.549, 0.807, 8.0], [0.214, 11.746, 3.821], [11.272, 8.421, 9.588], [2.104, 7.367, 1.213], [4.038, 5.14, 7.367], [3.018, 12.247, 6.286], [6.921, 2.442, 0.048], [6.011, 8.572, 1.174], [10.729, 3.283, 10.114], [6.342, 11.106, 10.525], [7.773, 1.837, 3.099], [2.226, 6.629, 9.985]], "S": [[7.746, 10.929, 8.795], [7.615, 4.468, 0.693], [7.678, 11.606, 5.411], [6.628, 0.304, 7.394], [2.487, 1.428, 9.958], [7.947, 8.68, 0.06], [2.08, 4.068, 7.565], [1.982, 8.359, 11.384], [9.911, 1.272, 9.669], [10.526, 7.556, 2.35], [4.803, 12.705, 10.297], [4.479, 0.18, 0.008], [3.926, 3.712, 4.218], [0.293, 3.44, 4.416], [11.219, 3.773, 13.124], [3.212, 7.742, 3.242]], "Se": [[4.527, 7.067, 0.006], [4.656, 2.256, 0.734], [10.356, 10.217, 10.846], [5.824, 0.729, 3.877], [8.398, 0.898, 1.038], [12.276, 6.74, 10.888], [13.537, 12.184, 1.49], [4.629, 10.702, 7.174], [12.622, 3.103, 11.539], [13.104, 2.023, 7.9], [3.699, 7.304, 8.233], [5.636, 8.846, 10.648], [7.437, 12.034, 12.39], [5.247, 3.657, 8.754], [6.939, 7.895, 3.228], [8.989, 5.799, 8.604], [1.249, 12.108, 7.843], [9.45, 10.819, 2.569], [0.047, 6.093, 9.123], [5.061, 5.305, 5.251], [12.847, 13.003, 10.571], [2.781, 4.676, 11.228], [1.954, 4.884, 1.267], [13.049, 0.124, 4.786], [6.731, 1.988, 11.396], [9.784, 7.836, 7.817], [11.008, 12.418, 7.592], [10.824, 4.418, 8.066], [9.469, 4.301, 11.819], [4.887, 10.59, 1.544], [3.197, 0.966, 6.29], [1.749, 6.847, 4.589], [2.545, 11.414, 4.115], [7.44, 4.198, 2.881], [9.216, 1.272, 4.883], [0.416, 1.581, 3.222], [13.079, 9.626, 8.649], [12.937, 10.015, 0.795], [12.635, 9.865, 4.608], [3.566, 10.738, 13.226]], "Si": [[5.828, 13.602, 11.951], [3.055, 3.374, 9.366], [6.611, 11.813, 7.241], [11.741, 0.479, 8.9], [8.747, 8.698, 2.051], [11.8, 11.322, 9.443], [7.356, 0.067, 5.407], [3.939, 8.758, 12.147]]}}, "structure_relaxed_by_dft": {"cubic_cell_side_angstrom": 13.64, "positions_angstrom": {"Ge": [[11.657, 9.683, 2.323], [1.385, 4.543, 3.711], [1.699, 0.795, 8.235], [0.29, 11.805, 3.89], [11.494, 8.31, 9.707], [1.56, 6.991, 1.004], [4.055, 5.254, 7.135], [3.034, 12.294, 6.438], [6.873, 2.5, 13.523], [6.151, 8.423, 1.046], [10.928, 3.364, 10.289], [6.424, 11.034, 10.503], [7.629, 1.958, 3.028], [2.378, 6.661, 9.867]], "S": [[7.839, 10.86, 8.775], [7.649, 4.501, 0.501], [7.963, 11.814, 5.478], [6.697, 0.401, 7.474], [2.757, 1.594, 10.066], [8.043, 8.445, 13.474], [2.165, 4.129, 7.645], [2.145, 8.414, 11.25], [10.147, 1.279, 10.112], [10.779, 7.636, 2.03], [4.862, 12.598, 10.193], [4.399, 0.212, 13.482], [3.503, 3.738, 4.048], [13.453, 3.363, 4.796], [10.796, 3.677, 13.211], [2.125, 7.766, 3.083]], "Se": [[4.577, 6.957, 0.002], [4.62, 2.297, 0.61], [10.599, 10.059, 11.042], [5.799, 0.782, 3.953], [8.323, 0.984, 1.002], [12.48, 6.587, 10.951], [0.009, 12.312, 1.561], [4.824, 10.824, 7.032], [12.652, 3.395, 11.962], [13.2, 1.91, 8.206], [3.729, 7.404, 8.053], [5.81, 8.756, 10.738], [7.403, 12.019, 12.401], [5.44, 3.781, 8.392], [7.227, 8.064, 3.109], [9.123, 5.657, 8.439], [1.555, 12.095, 8.298], [9.644, 10.891, 2.051], [0.197, 5.911, 9.17], [4.585, 5.463, 4.829], [13.07, 12.807, 10.831], [3.224, 4.862, 11.162], [0.961, 4.69, 1.404], [12.752, 13.552, 4.987], [6.736, 1.929, 11.245], [10.092, 7.699, 7.876], [11.045, 12.401, 7.956], [10.881, 4.171, 8.035], [9.517, 4.732, 11.625], [5.068, 10.453, 1.495], [3.052, 1.025, 6.307], [1.05, 6.658, 4.672], [2.546, 11.245, 4.389], [7.04, 4.263, 2.631], [9.128, 1.62, 4.84], [12.845, 1.698, 3.463], [13.187, 9.535, 8.605], [13.332, 10.154, 0.713], [12.64, 9.893, 4.454], [3.552, 10.588, 13.32]], "Si": [[5.799, 13.572, 11.862], [3.371, 3.486, 9.336], [6.798, 11.924, 7.265], [11.883, 0.384, 9.295], [8.968, 8.729, 1.74], [11.995, 11.182, 9.63], [7.424, 0.247, 5.469], [4.045, 8.676, 12.177]]}}, "run_times": ["a learned potential's quench at 0.5 K/ps in LAMMPS, 4 melts to a run, 4 runs (399 to 401 atoms): 5,712 to 5,968 s each on 4 vCPUs (AMD EPYC).", "a learned potential's quench of 6 small cells in LAMMPS (80 atoms): 242 s on 4 vCPUs (AMD EPYC).", "r²SCAN-D3 relaxation, 6 runs (78 to 82 atoms): 94 to 304 s each on 16 vCPUs (AMD EPYC, Intel Xeon).", "r²SCAN-D3 single point, 6 runs (78 to 82 atoms): 9 to 32 s each on 16 vCPUs (AMD EPYC, Intel Xeon).", "HSE06 single point, 6 runs (78 to 82 atoms): 24 to 45 s each on 16 vCPUs (AMD EPYC)."]}